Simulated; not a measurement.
{"series": "Ordered monolayers: R = benzyl; bare Rh(111); 4.02 molecules per nm²", "what_changes": "the head", "about": "These values are gathered from the members' own records, and the series may have further members that aren't given here. A pair of members is compared in the methods that have both. The methods disagree on it if two put it in opposite orders, each by more than any stated margin, and it's otherwise too close to tell if one is within that margin. Signs are counted likewise. A percentage is null where the mean size is within the margin. Agreement between methods doesn't show that they're right.", "quantities": [{"quantity": "the energy of the equation, per molecule, in eV", "methods_and_checks": ["Plane-wave PAW DFT in VASP 6.6.1, at 0 K with no vibrations. rev-vdW-DF2 relaxed the structures, and r²SCAN+rVV10, optB88-vdW and BEEF-vdW are single points on those. These calculations missed our marks against measured monolayers, as their changes of work function are off by 69 to 87%, mostly too negative, and their energies are unchecked. A second, harder search of 55 random layers found a packing over 0.1 eV lower for 3 of them, by up to 0.3 eV (16%). It moved their changes of work function, which depend strongly on the packing, by about 0.14 eV (12%) on average, and by up to 1.6 eV."], "members": [{"member": "R–COOH → RCOO* + ½ H₂", "note": "This layer is overcrowded: in rev-vdW-DF2 that of 3.22 per nm², at -1.95 eV a molecule, is lower even per area.", "rev-vdW-DF2": -1.35, "r²SCAN+rVV10": -1.62, "optB88-vdW": -1.62, "BEEF-vdW": -0.78}, {"member": "R–PO(OH)₂ → RPO₃H* + ½ H₂", "rev-vdW-DF2": -1.81, "r²SCAN+rVV10": -2.14, "optB88-vdW": -2.09, "BEEF-vdW": -1.19}, {"member": "R–SH → RS* + ½ H₂", "rev-vdW-DF2": -2.38, "r²SCAN+rVV10": -2.6, "optB88-vdW": -2.48, "BEEF-vdW": -1.86}], "agreement": {"margin": 0.1, "all methods": {"on_each_member's_sign": {"agree": 3, "disagree": 0}, "on_each_pair's_order": {"agree": 3, "disagree": 0}}, "r²SCAN+rVV10 against rev-vdW-DF2": {"on_each_member's_sign": {"agree": 3, "disagree": 0}, "on_each_pair's_order": {"agree": 3, "disagree": 0}, "mean_difference": -0.273, "mean_absolute_difference_as_percent_of_the_mean_size": 14.8, "mean_absolute_difference_in_changes_between_members_as_percent_of_their_mean_size": 10.7}, "optB88-vdW against rev-vdW-DF2": {"on_each_member's_sign": {"agree": 3, "disagree": 0}, "on_each_pair's_order": {"agree": 3, "disagree": 0}, "mean_difference": -0.217, "mean_absolute_difference_as_percent_of_the_mean_size": 11.7, "mean_absolute_difference_in_changes_between_members_as_percent_of_their_mean_size": 17.5}, "BEEF-vdW against rev-vdW-DF2": {"on_each_member's_sign": {"agree": 3, "disagree": 0}, "on_each_pair's_order": {"agree": 3, "disagree": 0}, "mean_difference": 0.57, "mean_absolute_difference_as_percent_of_the_mean_size": 30.9, "mean_absolute_difference_in_changes_between_members_as_percent_of_their_mean_size": 9.7}}}, {"quantity": "the change of work function, in eV", "methods_and_checks": ["Plane-wave PAW DFT in VASP 6.6.1, at 0 K with no vibrations. rev-vdW-DF2 relaxed the structures, and r²SCAN+rVV10, optB88-vdW and BEEF-vdW are single points on those. These calculations missed our marks against measured monolayers, as their changes of work function are off by 69 to 87%, mostly too negative, and their energies are unchecked. A second, harder search of 55 random layers found a packing over 0.1 eV lower for 3 of them, by up to 0.3 eV (16%). It moved their changes of work function, which depend strongly on the packing, by about 0.14 eV (12%) on average, and by up to 1.6 eV."], "members": [{"member": "R–COOH → RCOO* + ½ H₂", "note": "This layer is overcrowded: in rev-vdW-DF2 that of 3.22 per nm², at -1.95 eV a molecule, is lower even per area.", "rev-vdW-DF2": -1.29, "r²SCAN+rVV10": -1.24, "optB88-vdW": -1.25, "BEEF-vdW": -1.1}, {"member": "R–PO(OH)₂ → RPO₃H* + ½ H₂", "rev-vdW-DF2": -1.67, "r²SCAN+rVV10": -1.58, "optB88-vdW": -1.63, "BEEF-vdW": -1.46}, {"member": "R–SH → RS* + ½ H₂", "rev-vdW-DF2": -1.58, "r²SCAN+rVV10": -1.52, "optB88-vdW": -1.52, "BEEF-vdW": -1.39}], "agreement": {"margin": 0.3, "all methods": {"on_each_member's_sign": {"agree": 3, "disagree": 0}, "on_each_pair's_order": {"agree": 1, "disagree": 0, "too_close_to_tell": 2}}, "r²SCAN+rVV10 against rev-vdW-DF2": {"on_each_member's_sign": {"agree": 3, "disagree": 0}, "on_each_pair's_order": {"agree": 1, "disagree": 0, "too_close_to_tell": 2}, "mean_difference": 0.0667, "mean_absolute_difference_as_percent_of_the_mean_size": 4.4, "mean_absolute_difference_in_changes_between_members_as_percent_of_their_mean_size": null}, "optB88-vdW against rev-vdW-DF2": {"on_each_member's_sign": {"agree": 3, "disagree": 0}, "on_each_pair's_order": {"agree": 1, "disagree": 0, "too_close_to_tell": 2}, "mean_difference": 0.0467, "mean_absolute_difference_as_percent_of_the_mean_size": 3.1, "mean_absolute_difference_in_changes_between_members_as_percent_of_their_mean_size": null}, "BEEF-vdW against rev-vdW-DF2": {"on_each_member's_sign": {"agree": 3, "disagree": 0}, "on_each_pair's_order": {"agree": 1, "disagree": 0, "too_close_to_tell": 2}, "mean_difference": 0.197, "mean_absolute_difference_as_percent_of_the_mean_size": 13.0, "mean_absolute_difference_in_changes_between_members_as_percent_of_their_mean_size": null}}}]}